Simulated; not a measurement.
{"series": "Core-level shifts of the host's atoms around a guest on a site of Si next to C on a site of Si in silicon", "what_changes": "the guest and the charge, and with them at times the shape or the kind of site", "about": "These values are gathered from the members' own records, and the series may have further members that aren't given here. A pair of members is compared in the methods that have both. The methods disagree on it if two put it in opposite orders, each by more than any stated margin, and it's otherwise too close to tell if one is within that margin. Signs are counted likewise. A percentage is null where the mean size is within the margin. Agreement between methods doesn't show that they're right.", "quantities": [{"quantity": "the Si 2p shift of the defect's own Si, or else of the one whose bonds it changes most, or if our count of bonds finds none, of the one within 5.5 Å that has the largest initial-state shift, against its own site in the perfect crystal (or, if it's on none, the mean of the sites), in eV", "methods_and_checks": ["Each is a ΔSCF shift in VASP, with a whole core hole, on r²SCAN's structure in a cell of 216 sites, and is positive for a higher binding energy. A small v is a vacancy. This method missed its lab check: r²SCAN's shifts of hosts' atoms were a mean 56% off those measured for the same bonds at surfaces, at interfaces and in films, mostly too large at charged defects and too small at neutral ones, and its shifts of guests were 89% off. That of Si–H in silicon had the wrong sign, and no metal's line was checked. In our tests on a few gas molecules, the frozen core of this PAW file for Si made Si 2p shifts about 10% larger than all-electron ΔSCF's in PySCF with bonds to F or Cl, and about 20% with bonds to O. With one k-point, atoms that should be alike beside a deep defect in silicon can differ in their places and shifts, and the most shifted of them is the one given. "], "members": [{"member": "Al_Si–C_Si(-1)", "note": "The Si is on or near a site of its own, 2.5 Å from the nearest part of the defect, and has 3 Si at 2.34 to 2.37 Å and 1 Al at 2.47 Å.", "r²SCAN": -0.8, "HSE06": -0.8, "PBEsol": -0.72}, {"member": "As_Si–C_Si(-1)", "note": "The Si is on or near a site of its own, 1.9 Å from the nearest part of the defect, and has 1 C at 1.87 Å and 3 Si at 2.34 to 2.42 Å.", "r²SCAN": -0.01, "HSE06": -0.03, "PBEsol": -0.01}, {"member": "Bi_Si–C_Si(+1)", "note": "The Si is on or near a site of its own, 2.0 Å from the nearest part of the defect, and has 1 C at 1.99 Å and 3 Si at 2.38 to 2.41 Å.", "r²SCAN": 0.89, "HSE06": 0.91, "PBEsol": 0.82}, {"member": "Bi_Si–C_Si(-1)", "note": "The Si is on or near a site of its own, 2.7 Å from the nearest part of the defect, and has 3 Si at 2.31 to 2.34 Å and 1 Bi at 2.65 Å.", "r²SCAN": -0.51, "HSE06": -0.52, "PBEsol": -0.45}], "agreement": {"margin": 0.1, "all methods": {"on_each_member's_sign": {"agree": 3, "disagree": 0, "too_close_to_tell": 1}, "on_each_pair's_order": {"agree": 6, "disagree": 0}}, "HSE06 against r²SCAN": {"on_each_member's_sign": {"agree": 3, "disagree": 0, "too_close_to_tell": 1}, "on_each_pair's_order": {"agree": 6, "disagree": 0}, "mean_difference": -0.0025, "mean_absolute_difference_as_percent_of_the_mean_size": 2.3, "mean_absolute_difference_in_changes_between_members_as_percent_of_their_mean_size": 2.3}, "PBEsol against r²SCAN": {"on_each_member's_sign": {"agree": 3, "disagree": 0, "too_close_to_tell": 1}, "on_each_pair's_order": {"agree": 6, "disagree": 0}, "mean_difference": 0.0175, "mean_absolute_difference_as_percent_of_the_mean_size": 9.5, "mean_absolute_difference_in_changes_between_members_as_percent_of_their_mean_size": 9.2}}}]}